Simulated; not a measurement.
{"material": "Fm-3m ThP(100) on I-4 Cu₂ZnGeTe₄(001)", "family": "metals on semiconductors and insulators", "design": {"substrate": "Cu2ZnGeTe4", "film": "ThP", "fit": 1}, "method": "One abrupt interface between two stoichiometric slabs in vacuum, at 0 K, with the film strained to the substrate. Indices are on the axes of each space group's standard setting. Each crystal was relaxed beforehand in r²SCAN+rVV10 in VASP. The learned potential PET-MAD ranked its faces and endings, and with D3 chose the arrangement, and but for magnetic metals and some other magnets set the film's thinning and inner displacements and each slab's far face, which DFT holds as they are. r²SCAN+rVV10 in our DFT code (PAW, 480 eV, dipole correction) relaxed up to 6 Å on each side of the interface, and the same atoms of each slab alone, for up to three pairs of endings. The values are those of the pair with the highest work of separation less the cost of its two cuts, which is the potential's less what the bare slabs gain in DFT. Band edges are those of the unstrained bulk crystals in HSE06, plus any spin–orbit shift from r²SCAN in VASP, lined up by the atoms' potentials in each slab's middle, and followed to the interface along any field there.", "check_against_measurements": {"summary": "The barriers were compared with published measurements on 249 pairs, whatever face was measured and with a pair's two barriers related by its measured gap, and were 0.45 eV off for electrons and 0.53 for holes (root mean square), with the largest misses on wide gaps. Their differences between two substrates under one metal beat predicting none, though for electrons only narrowly without the gaps of over 5 eV, but those between two metals on one substrate didn't: they were 0.44 eV off against 0.38, though 70% of those measured at 0.2 eV or more had the right sign. The works were compared with those of 62 pairs, mostly from liquid drops on ceramics or glass and then raised by 28% (the median by which the solid metals' calculated surface energies exceed their liquids' measured surface tensions), and were 0.76 J/m² too high on average, most of all on nitrides, SiC and diamond, and their differences were worse than predicting none (1.04 against 0.54 J/m²). The dipole is unchecked. Where two metals' barriers were calculated to differ by 0.65 eV or more, the measured difference was typically a third of that, so a ranking of metals is the calculation's, and may not hold in real contacts. The 25 electron barriers that were calculated at 0.6 eV or less, with 1.5 eV or more for holes, were 0.5 eV too low on average. About a fifth of the library was added after this comparison: most of its magnets, ordered alloys and semimetals, every crystal of over 24 atoms, and those with Pr, Nd or a noble gas. Eleven electron barriers with those metals, seven of them Cr's, were then 0.77 eV off, or 0.43 without Cr on BN, which was 2.2 eV too low. Three more were stopped unfinished.", "properties": {"electron barrier": {"bar": "missed, with an error in a change of substrate of 0.63 eV, against a bar of 0.40 and 1.31 for predicting no change", "least_change_taken_as_resolved": "0.65 eV"}, "hole barrier": {"bar": "missed, with an error in a change of substrate of 0.80 eV, against a bar of 0.40 and 1.71 for predicting no change", "least_change_taken_as_resolved": "0.8 eV"}}, "failed": {"a barrier's change between two metals on one substrate": "an error of 0.44 eV, against a bar of 0.40 and 0.38 for predicting no change", "work of separation": "an error in a change of 1.04 J/m², against a bar of 0.45 and 0.54 for predicting no change"}}, "warnings": ["Spin–orbit coupling may close or invert Cu₂ZnGeTe₄'s gap, which these edges don't allow for, so they may be out by a few tenths of an eV.", "Nothing tests how far the two crystals would react in time, or whether this interface could be grown. Other faces, endings or oxygen contents can give very different values."], "caution": "Some of these results are doubtful; see the notes after them.", "substrate": {"formula": "Cu2ZnGeTe4", "space_group": "I-4", "lattice_lengths_A": [5.994, 5.994, 11.93], "face": "(001)", "cells_in_the_ending": 2, "outer_planes_before_relaxing": "CuGe, Te₄ at 1.5 Å, Cu₂Zn₂ at 3.0 Å", "on_the_relaxed_bare_face": "each element's outermost atom lies at a depth of 0.0 Å for Ge, 0.2 Å for Te, 0.4 Å for Cu and 1.7 Å for Zn", "hse06_gap_eV": 0.39, "r2scan_rvv10_gap_without_spin_orbit_coupling_eV": 0.04, "spin_orbit_coupling_included": true, "bare_ionisation_energy_eV": 5.48, "bare_electron_affinity_eV": 5.09}, "film": {"formula": "ThP", "space_group": "Fm-3m", "lattice_lengths_A": [5.854, 5.854, 5.854], "face": "(100)", "cells_in_the_ending": 1, "outer_planes_before_relaxing": "ThP, ThP at 2.9 Å", "on_the_relaxed_bare_face": "each element's outermost atom lies at a depth of 0.0 Å for P and 0.2 Å for Th", "note": "The lattice lengths are the unstrained crystal's, and the bare levels the strained film's.", "bare_work_function_eV": 2.89}, "fit": "4 cells of ThP(100) on 2 of Cu₂ZnGeTe₄(001), with [01-1] along [110], in 71.9 Å² and 96 atoms; the film is strained by +2.4% and +2.4% in the plane and −0.5% along its normal", "values": {"electron_barrier_eV": 0.11, "hole_barrier_eV": 0.28, "work_of_separation_J_per_m2": 1.55, "shortest_distance_across_A": 2.88, "interface_dipole_eV": -2.31}, "standard_errors": {"electron_barrier_eV": 0.2, "hole_barrier_eV": 0.2, "interface_dipole_eV": 0.2}, "definitions": {"electron_barrier_eV": "The substrate's conduction edge less the Fermi level.", "hole_barrier_eV": "The Fermi level less the substrate's valence edge.", "work_of_separation_J_per_m2": "The energy to part the interface into two relaxed slabs, with the film still strained.", "shortest_distance_across_A": "The shortest distance between an atom of the substrate and one of the film.", "interface_dipole_eV": "How far joining raises the film's levels against the substrate's, from where a common vacuum level puts them.", "standard_errors": "Rough allowances for tied endings, a field in a slab, charge in r²SCAN's bands or a semimetal's gap on the k-mesh. They aren't statistical, and leave out the method's own error."}, "search": ["the learned potential PET-MAD, with D3's dispersion, relaxed 32 placings, and has a work of separation of 1.51 J/m² for this one", "Cu₂ZnGeTe₄(001) is made neutral by a partly filled outer plane, and ends, before relaxing and in 2 cells of its face, in CuGe, Te₄ at 1.5 Å, Cu₂Zn₂ at 3.0 Å", "ThP ends, before relaxing and in one cell of its face, in ThP, ThP at 2.9 Å"], "other_endings": [], "bonding": "shortest distance across 2.88 Å (Th–Ge, the film's atom first); contacts within 1.17 times their covalent radii and 0.7 Å of both atoms' shortest: Th–Ge 2.8 per nm² at 2.88–3.21 Å, Th–Cu 1.4 per nm² at 3.26 Å, Th–Te 9.7 per nm² at 3.30–3.55 Å", "structure": {"cell_A": [[5.994, 5.994, 0.0], [-5.994, 5.994, 0.0], [0.0, 0.0, 46.08]], "symbols": "Cu Ge Te Te Te Te Cu Zn Cu Zn Te Te Te Te Cu Ge Cu Ge Te Te Te Te Cu Zn Cu Zn Te Te Te Te Cu Ge Cu Ge Te Te Te Te Cu Zn Cu Zn Te Te Te Te Cu Ge Cu Ge Te Te Te Te Cu Zn Cu Zn Te Te Te Te Cu Ge Th P Th P Th P Th P Th P Th P Th P Th P Th P Th P Th P Th P Th P Th P Th P Th P", "substrate_atoms": 64, "positions_from_the_learned_potential_A": [[3.64, 6.53, 7.71], [1.37, 9.97, 6.59], [1.09, 2.09, 6.91], [-1.35, 10.32, 6.9], [1.43, 7.29, 6.7], [-1.07, 3.93, 6.92], [2.97, 3.02, 8.41], [0.06, 0.18, 8.4], [2.91, 8.94, 8.33], [-0.08, 5.89, 8.42], [-1.58, 1.62, 10.0], [1.46, 10.46, 9.88], [-1.52, 7.54, 9.87], [1.53, 4.44, 9.96], [0.0, 3.0, 11.44], [-3.0, 5.99, 11.44], [0.0, 8.99, 11.44], [3.0, 5.99, 11.44], [-1.43, 10.49, 12.95], [1.43, 1.49, 12.95], [-1.43, 4.5, 12.95], [1.43, 7.49, 12.95], [-0.0, 0.0, 14.42], [-3.0, 8.99, 14.42], [0.0, 5.99, 14.42], [-3.0, 3.0, 14.42], [1.49, 4.56, 15.9], [-1.49, 7.43, 15.9], [-4.5, 4.56, 15.9], [4.5, 7.43, 15.9], [3.0, 5.99, 17.4], [-0.0, 8.99, 17.4], [-3.0, 5.99, 17.4], [-0.0, 3.0, 17.4], [-4.43, 7.5, 18.91], [4.43, 4.49, 18.91], [1.56, 7.5, 18.91], [-1.56, 4.49, 18.91], [-3.0, 8.99, 20.39], [-0.0, 0.0, 20.39], [3.0, 8.99, 20.39], [0.0, 5.99, 20.39], [-1.5, 1.56, 21.86], [1.5, 10.42, 21.86], [-1.5, 7.56, 21.86], [1.5, 4.43, 21.86], [0.0, 3.0, 23.37], [-3.0, 5.99, 23.37], [0.0, 8.99, 23.37], [3.0, 5.99, 23.37], [-1.39, 10.52, 24.88], [1.46, 1.53, 24.9], [-1.48, 4.45, 24.88], [1.36, 7.41, 24.89], [-5.93, 6.01, 26.36], [-2.91, 8.98, 26.34], [0.05, 5.87, 26.49], [2.93, 8.83, 26.4], [1.75, 4.56, 27.99], [-1.3, 7.66, 27.94], [1.39, 10.43, 27.91], [4.59, 7.39, 27.94], [-2.31, 5.36, 27.25], [-0.93, 4.09, 28.56], [-2.73, 2.89, 39.27], [0.27, 8.89, 39.49], [0.27, 8.89, 36.52], [-2.73, 2.9, 36.53], [-2.72, 2.91, 33.65], [0.27, 8.9, 33.53], [0.25, 8.9, 30.59], [-2.79, 2.9, 30.81], [0.27, 5.89, 39.27], [-2.73, 5.89, 39.49], [-2.73, 5.9, 36.52], [0.27, 5.9, 36.53], [0.26, 5.89, 33.65], [-2.73, 5.89, 33.5], [-2.72, 5.87, 30.47], [0.27, 5.96, 30.81], [-5.73, 5.89, 39.27], [3.27, 5.89, 39.49], [3.27, 5.9, 36.52], [-5.73, 5.9, 36.53], [-5.71, 5.89, 33.66], [3.26, 5.9, 33.55], [3.24, 5.93, 30.6], [-5.73, 5.86, 30.8], [-2.73, 8.89, 39.27], [0.27, 2.89, 39.49], [0.27, 2.9, 36.52], [-2.73, 8.89, 36.53], [-2.72, 8.89, 33.67], [0.27, 2.9, 33.59], [0.4, 2.79, 30.71], [-2.69, 8.89, 30.82]], "relaxed_positions_A": [[3.64, 6.53, 7.71], [1.37, 9.97, 6.59], [1.09, 2.09, 6.91], [-1.35, 10.32, 6.9], [1.43, 7.29, 6.7], [-1.07, 3.93, 6.92], [2.97, 3.02, 8.41], [0.06, 0.18, 8.4], [2.91, 8.94, 8.33], [-0.08, 5.89, 8.42], [-1.58, 1.62, 10.0], [1.46, 10.46, 9.88], [-1.52, 7.54, 9.87], [1.53, 4.44, 9.96], [0.0, 3.0, 11.44], [-3.0, 5.99, 11.44], [0.0, 8.99, 11.44], [3.0, 5.99, 11.44], [-1.43, 10.49, 12.95], [1.43, 1.49, 12.95], [-1.43, 4.5, 12.95], [1.43, 7.49, 12.95], [0.0, 0.0, 14.42], [-3.0, 8.99, 14.42], [0.0, 5.99, 14.42], [-3.0, 3.0, 14.42], [1.49, 4.56, 15.9], [-1.49, 7.43, 15.9], [-4.5, 4.56, 15.9], [4.5, 7.43, 15.9], [3.0, 5.99, 17.4], [0.0, 8.99, 17.4], [-3.0, 5.99, 17.4], [0.0, 3.0, 17.4], [-4.43, 7.5, 18.91], [4.43, 4.49, 18.91], [1.56, 7.5, 18.91], [-1.56, 4.49, 18.91], [-3.0, 8.99, 20.39], [0.0, 0.0, 20.39], [3.0, 8.99, 20.39], [0.0, 5.99, 20.39], [-1.5, 1.56, 21.86], [1.5, 10.42, 21.86], [-1.5, 7.56, 21.86], [1.5, 4.43, 21.86], [0.0, 3.0, 23.37], [-3.0, 5.99, 23.37], [0.0, 8.99, 23.37], [3.0, 5.99, 23.37], [-1.4, 10.51, 24.87], [1.45, 1.52, 24.89], [-1.5, 4.45, 24.9], [1.36, 7.4, 24.88], [-5.95, 5.99, 26.36], [-2.92, 8.95, 26.35], [0.04, 5.87, 26.52], [2.88, 8.84, 26.44], [1.74, 4.54, 27.98], [-1.26, 7.67, 27.91], [1.38, 10.45, 27.9], [4.61, 7.41, 27.91], [-2.33, 5.41, 27.32], [-0.9, 4.07, 28.51], [-2.7, 2.89, 39.32], [0.3, 8.88, 39.53], [0.3, 8.89, 36.56], [-2.7, 2.89, 36.57], [-2.7, 2.89, 33.7], [0.31, 8.88, 33.56], [0.28, 8.89, 30.6], [-2.76, 2.89, 30.88], [0.3, 5.88, 39.32], [-2.7, 5.88, 39.53], [-2.7, 5.89, 36.56], [0.3, 5.89, 36.57], [0.3, 5.89, 33.7], [-2.7, 5.89, 33.54], [-2.66, 5.84, 30.53], [0.31, 5.95, 30.87], [-5.7, 5.88, 39.32], [3.3, 5.88, 39.53], [3.3, 5.89, 36.56], [-5.7, 5.89, 36.57], [-5.69, 5.87, 33.71], [3.29, 5.89, 33.56], [3.28, 5.91, 30.61], [-5.7, 5.88, 30.88], [-2.7, 8.88, 39.32], [0.3, 2.89, 39.53], [0.3, 2.89, 36.56], [-2.7, 8.89, 36.57], [-2.68, 8.88, 33.71], [0.31, 2.88, 33.62], [0.4, 2.81, 30.76], [-2.68, 8.89, 30.89]], "largest_force_eV_per_A": 0.023}, "notes_on_the_results": {"known_limit": "Against measurements of liquid metals on crystals with a gap, this method's works of separation did worse than predicting no change. They are those of ideal, clean faces, and can be many times the measured ones, above all on diamond, SiC and nitrides. Our DFT code often warns that a k-mesh, which is shifted off Γ, lacks the crystal's symmetry. For 107 bulk crystals with that warning, the HSE06 gaps were within 0.1 eV of VASP's. Its effect on the slabs is untested. ", "warnings": ["Cu₂ZnGeTe₄'s bare levels, and so the dipole, are those of its partly filled plane, and may be far from a real surface's. So may the line-up, where the crystals hardly bond.", "The Fermi level has reached r²SCAN's own conduction band, whose carriers hold it back, so the barriers are less sure. The edges are read just behind the relaxed atoms.", "The joined cell has rearranged, moving an atom of Cu in Cu₂ZnGeTe₄ by 2.2 Å, and another search could end elsewhere.", "Alone, the slab of Cu₂ZnGeTe₄ has rearranged, moving an atom of Cu by 1.8 Å. Its bare levels are that slab's, and the work is measured against it."]}, "run_times": ["structure search with the learned potential PET-MAD and D3 (96 atoms): 164 s on 16 vCPUs (AMD EPYC).", "r²SCAN+rVV10 potentials and edges of a bulk crystal in our DFT code (8 atoms): 10 s on 16 vCPUs (AMD EPYC).", "HSE06 band edges of a bulk crystal in our DFT code (8 atoms): 16 s on 16 vCPUs (AMD EPYC).", "r²SCAN+rVV10 relaxation of a slab in our DFT code, 3 runs (32 to 96 atoms): 27 to 269 s each on 16 vCPUs (AMD EPYC, Intel Xeon).", "r²SCAN+rVV10 single point of a slab in our DFT code, 3 runs (32 to 96 atoms): 45 to 380 s each on 16 vCPUs (AMD EPYC, Intel Xeon)."]}